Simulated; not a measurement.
{"material": "amorphous Mg₆₄Si₃₆ oxynitride with 8% N", "family": "silicate, aluminate and oxynitride glasses", "design": {"Al": 0, "Mg": 64, "Sr": 0, "La": 0, "Y": 0, "Sc": 0, "Ta": 0, "Ti": 0, "nitrogen": 8}, "nominal_atomic_percent": {"Mg": 27.73, "Si": 15.6, "O": 52.13, "N": 4.53}, "method": "One small cell of this glass, which a learned potential quenched from the melt. r²SCAN in the DFT code relaxed the atoms without spin, in a cell whose volume the potential had set, and HSE06 was run on the result. A gap lies between a cell's highest filled and lowest empty levels at Γ, so tail and defect states count. The formation energy is from the elements' crystals and O₂ and N₂ molecules, with no correction. The quench is many orders of magnitude faster than any real melt's, and the glass has no hydrogen or pores, so a deposited film may be denser or lighter. This composition may crystallise, unmix or lose nitrogen when it is really melted.", "check_against_measurements": "None of these values has been checked against measurements.", "atoms_in_the_cell": {"Mg": 23, "N": 4, "O": 43, "Si": 13}, "shows_crystalline_order": false, "formation_energy_ev_per_atom": -2.751, "r2scan_gap_ev": 3.44, "hse06_gap_ev": 4.398, "relaxation": {"converged": true, "steps": 8, "energy_change_ev": -0.075, "largest_force_left_ev_per_angstrom": 0.017}, "structure_from_the_learned_potential": {"cubic_cell_side_angstrom": 9.957, "positions_angstrom": {"Mg": [[3.676, 1.452, 5.227], [5.768, 3.495, 5.584], [3.517, 8.205, 3.613], [8.976, 0.294, 2.843], [3.75, 3.138, 2.779], [2.045, 5.41, 4.218], [1.652, 6.939, 0.996], [7.002, 3.225, 3.032], [7.251, 5.32, 0.805], [1.358, 9.912, 1.262], [9.698, 4.601, 5.966], [5.992, 0.573, 3.484], [7.373, 6.424, 5.578], [9.321, 3.124, 0.735], [6.599, 1.467, 8.044], [0.179, 7.592, 3.923], [3.099, 9.547, 7.759], [1.125, 1.845, 7.57], [3.882, 2.08, 9.514], [2.528, 7.007, 6.593], [1.071, 9.806, 4.984], [4.53, 6.264, 8.923], [6.989, 8.0, 9.094]], "N": [[5.521, 9.575, 1.601], [6.79, 8.295, 6.39], [0.692, 3.907, 3.792], [9.746, 1.349, 4.432]], "O": [[1.683, 4.993, 6.269], [8.173, 5.308, 7.009], [6.009, 5.308, 4.698], [2.207, 0.718, 6.381], [5.338, 7.218, 2.976], [1.6, 8.18, 7.877], [6.381, 3.384, 7.47], [8.989, 5.903, 4.408], [2.616, 3.413, 8.377], [7.28, 0.059, 9.49], [0.746, 4.272, 0.146], [0.718, 9.215, 3.019], [0.647, 6.204, 2.501], [4.895, 8.042, 9.507], [2.923, 5.732, 0.013], [3.357, 0.221, 9.748], [4.076, 8.172, 6.746], [0.362, 1.759, 1.885], [2.432, 1.818, 3.61], [7.44, 8.981, 3.253], [5.912, 4.687, 2.117], [3.061, 8.383, 1.623], [5.243, 2.344, 3.835], [0.672, 0.531, 8.905], [4.745, 9.526, 4.646], [8.014, 3.933, 9.473], [2.108, 7.363, 4.681], [9.641, 2.794, 6.721], [3.846, 5.591, 7.303], [9.453, 8.623, 5.514], [0.479, 8.317, 0.294], [6.439, 5.809, 8.902], [7.624, 2.887, 4.925], [7.222, 7.318, 1.091], [3.706, 5.102, 3.364], [3.141, 3.208, 0.917], [8.504, 4.371, 2.153], [7.404, 1.479, 1.986], [5.12, 0.563, 7.013], [8.057, 0.742, 6.542], [8.88, 8.543, 8.04], [3.793, 3.262, 6.02], [5.703, 1.95, 9.905]], "Si": [[0.851, 2.26, 3.428], [5.248, 5.566, 3.295], [3.014, 4.291, 6.948], [8.762, 1.971, 5.62], [6.527, 0.822, 0.736], [6.496, 8.19, 2.21], [7.284, 4.56, 8.162], [8.299, 9.03, 6.544], [5.276, 9.074, 6.194], [2.303, 4.234, 9.94], [9.622, 5.042, 3.117], [4.186, 9.012, 0.61], [0.408, 8.88, 8.738]]}}, "structure_relaxed_by_dft": {"cubic_cell_side_angstrom": 9.957, "positions_angstrom": {"Mg": [[3.657, 1.451, 5.214], [5.759, 3.494, 5.584], [3.539, 8.208, 3.601], [8.979, 0.277, 2.848], [3.695, 3.132, 2.784], [2.091, 5.4, 4.244], [1.618, 6.927, 0.981], [6.988, 3.232, 3.022], [7.294, 5.336, 0.814], [1.371, 9.891, 1.298], [9.719, 4.65, 6.023], [5.984, 0.584, 3.494], [7.369, 6.41, 5.585], [9.329, 3.112, 0.739], [6.619, 1.476, 8.04], [0.208, 7.572, 3.934], [3.035, 9.55, 7.764], [1.097, 1.86, 7.528], [3.872, 2.07, 9.514], [2.543, 7.011, 6.611], [1.05, 9.819, 4.984], [4.548, 6.244, 8.957], [6.999, 8.021, 9.103]], "N": [[5.505, 9.58, 1.593], [6.785, 8.305, 6.379], [0.766, 3.895, 3.763], [9.737, 1.354, 4.425]], "O": [[1.705, 5.014, 6.29], [8.163, 5.312, 7.024], [6.028, 5.292, 4.672], [2.203, 0.729, 6.369], [5.347, 7.22, 2.98], [1.575, 8.177, 7.871], [6.37, 3.4, 7.478], [9.036, 5.87, 4.443], [2.622, 3.408, 8.367], [7.282, 0.075, 9.493], [0.734, 4.27, 0.113], [0.72, 9.2, 3.035], [0.637, 6.208, 2.503], [4.883, 8.043, 9.504], [2.916, 5.717, 0.016], [3.322, 0.212, 9.758], [4.069, 8.208, 6.78], [0.358, 1.737, 1.874], [2.426, 1.757, 3.584], [7.42, 9.001, 3.258], [5.929, 4.705, 2.083], [3.052, 8.369, 1.625], [5.218, 2.356, 3.81], [0.652, 0.535, 8.84], [4.728, 9.536, 4.657], [8.009, 3.902, 9.474], [2.147, 7.347, 4.688], [9.616, 2.832, 6.703], [3.895, 5.574, 7.315], [9.46, 8.612, 5.518], [0.481, 8.35, 0.294], [6.467, 5.816, 8.925], [7.576, 2.849, 4.924], [7.253, 7.341, 1.1], [3.724, 5.093, 3.343], [3.113, 3.194, 0.91], [8.525, 4.36, 2.174], [7.395, 1.477, 1.979], [5.14, 0.599, 7.003], [8.091, 0.747, 6.563], [8.859, 8.53, 8.052], [3.774, 3.272, 5.98], [5.687, 1.948, 9.908]], "Si": [[0.853, 2.243, 3.417], [5.262, 5.56, 3.271], [3.032, 4.295, 6.948], [8.757, 1.986, 5.608], [6.52, 0.825, 0.737], [6.492, 8.204, 2.208], [7.285, 4.559, 8.176], [8.303, 9.031, 6.545], [5.272, 9.101, 6.213], [2.286, 4.229, 9.934], [9.657, 5.022, 3.129], [4.17, 9.007, 0.609], [0.394, 8.886, 8.733]]}}, "run_times": ["a learned potential's quench at 7 K/ps in LAMMPS, 4 melts to a run, 4 runs (397 to 399 atoms): 4,860 to 4,903 s each on 4 vCPUs (AMD EPYC).", "a learned potential's quench of 6 small cells in LAMMPS (81 atoms): 296 s on 4 vCPUs (AMD EPYC).", "r²SCAN relaxation, 6 runs (81 to 83 atoms): 15 to 37 s each on 16 vCPUs (AMD EPYC, Intel Xeon).", "r²SCAN single point, 6 runs (81 to 83 atoms): 6 to 10 s each on 16 vCPUs (AMD EPYC, Intel Xeon).", "HSE06 single point, 6 runs (81 to 83 atoms): 14 to 26 s each on 16 vCPUs (AMD EPYC, Intel Xeon)."]}